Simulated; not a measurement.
{"series": "Mn at the grain boundaries of Ir (fcc)", "what_changes": "the boundary", "about": "These values are gathered from the members' own records, and the series may have further members that aren't given here. A pair of members is compared in the methods that have both. The methods disagree on it if two put it in opposite orders, each by more than any stated margin, and it's otherwise too close to tell if one is within that margin. Signs are counted likewise. A percentage is null where the mean size is within the margin. Agreement between methods doesn't show that they're right.", "quantities": [{"quantity": "segregation energy, in eV: the guest's lowest form at the boundary less its lowest in the bulk, so negative where it's bound", "methods_and_checks": ["r²SCAN relaxations, from a learned potential's search, with the other methods as single points on those structures, scaled to their own lattices. They're at 0 K, with one guest in a small periodic cell. In our tests on 14 cases in metals, twice the area moved the lowest segregation energy by 0.04 eV on average (6% of the mean size, and at most 0.20 eV), and the change in the work of separation by 0.05 eV on average (5% of the mean size, and at most 0.39 eV). Harder searches on other potentials found a form over 0.05 eV lower, in the bulk or at the boundary, in none of 40 random cases, and on the faces in 1 of 40. This sort missed its lab check, of segregation energies in metals. Differences between guests' enthalpies in one metal were off by 0.43 eV, or 139% of their measured size. The median of three of our higher-energy boundaries stood for a polycrystal. Ours is the lowest site's energy at 0 K, while a measurement is made hot, and averages over many sites."], "members": [{"member": "Σ3 (111)[1-10] symmetric tilt boundary", "r²SCAN": -0.14, "PBEsol": -0.1, "RPBE": -0.1}, {"member": "Σ11 (113)[1-10] symmetric tilt boundary", "r²SCAN": -0.11, "PBEsol": -0.05, "RPBE": -0.07}, {"member": "Σ3 (112)[1-10] symmetric tilt boundary", "r²SCAN": -0.06, "PBEsol": -0.02, "RPBE": -0.04}, {"member": "Σ9 (221)[1-10] symmetric tilt boundary", "r²SCAN": -0.15, "PBEsol": -0.07, "RPBE": -0.1}, {"member": "Σ5 (001) twist boundary", "r²SCAN": -0.21, "RPBE": -0.09}, {"member": "Σ7 (321)[-111] symmetric tilt boundary", "r²SCAN": -0.06, "RPBE": -0.02}, {"member": "Σ9 (114)[1-10] symmetric tilt boundary", "r²SCAN": -0.34, "RPBE": -0.21}, {"member": "Σ5 (210)[001] symmetric tilt boundary", "r²SCAN": -0.11}, {"member": "Σ5 (310)[001] symmetric tilt boundary", "r²SCAN": -0.23, "RPBE": -0.1}], "agreement": {"margin": 0.05, "RPBE against r²SCAN": {"on_each_member's_sign": {"agree": 6, "disagree": 0, "too_close_to_tell": 2}, "on_each_pair's_order": {"agree": 14, "disagree": 0, "too_close_to_tell": 14}, "mean_difference": 0.0713, "mean_absolute_difference_as_percent_of_the_mean_size": 43.8, "mean_absolute_difference_in_changes_between_members_as_percent_of_their_mean_size": 47.1}, "PBEsol against r²SCAN": {"on_each_member's_sign": {"agree": 2, "disagree": 0, "too_close_to_tell": 2}, "on_each_pair's_order": {"agree": 1, "disagree": 0, "too_close_to_tell": 5}, "mean_difference": 0.055, "mean_absolute_difference_as_percent_of_the_mean_size": 47.8, "mean_absolute_difference_in_changes_between_members_as_percent_of_their_mean_size": null}}}, {"quantity": "change in the ideal work of separation, in eV for each guest, when the boundary is parted into two free faces, with the guest in its lowest form on or just under either face", "methods_and_checks": ["r²SCAN relaxations, from a learned potential's search, with the other methods as single points on those structures, scaled to their own lattices. They're at 0 K, with one guest in a small periodic cell. In our tests on 14 cases in metals, twice the area moved the lowest segregation energy by 0.04 eV on average (6% of the mean size, and at most 0.20 eV), and the change in the work of separation by 0.05 eV on average (5% of the mean size, and at most 0.39 eV). Harder searches on other potentials found a form over 0.05 eV lower, in the bulk or at the boundary, in none of 40 random cases, and on the faces in 1 of 40. This sort passed its lab check, of the sign of a guest's effect on cohesion in metals. Most of those measurements are loose, and the size of the change is unchecked."], "members": [{"member": "Σ3 (111)[1-10] symmetric tilt boundary", "PBEsol": -0.13, "RPBE": -0.15}, {"member": "Σ11 (113)[1-10] symmetric tilt boundary", "r²SCAN": -0.46, "PBEsol": -0.09, "RPBE": -0.19}, {"member": "Σ3 (112)[1-10] symmetric tilt boundary", "r²SCAN": -0.52, "PBEsol": -0.11, "RPBE": -0.21}, {"member": "Σ9 (221)[1-10] symmetric tilt boundary", "r²SCAN": -0.44}, {"member": "Σ5 (001) twist boundary", "r²SCAN": -0.17, "RPBE": 0.03}, {"member": "Σ7 (321)[-111] symmetric tilt boundary", "r²SCAN": -0.87, "RPBE": -0.58}, {"member": "Σ9 (114)[1-10] symmetric tilt boundary", "r²SCAN": -0.3, "RPBE": -0.09}, {"member": "Σ5 (210)[001] symmetric tilt boundary", "r²SCAN": -0.87}, {"member": "Σ5 (310)[001] symmetric tilt boundary", "r²SCAN": -0.64, "RPBE": -0.46}]}]}